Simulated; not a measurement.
{"property": "how strain changes a point defect's energies", "host": "bixbyite In2O3", "formula": "In2O3", "defect": "Hf on a site of In paired with Zn on a site of In", "symbol": "Hf_In–Zn_In", "method": "Plane-wave PAW DFT, in a supercell of 160 sites with one k-point away from Γ, Gaussian smearing of 0.01 eV and no symmetry, at 0 K and without vibrations, dispersion or spin–orbit coupling. Each charge starts from its own lowest site, structure and spin, which a search of many sites, rebonded shapes and random moves had found in r²SCAN and HSE06, without strain and with an older build. HSE06 relaxed the atoms to 0.005 eV/Å without strain, and to 0.01 at each strain of the series. DD-r²SCAN and r²SCAN each moved the atoms again, without strain. Each method has its own lattice and elastic constants, and its cutoff's middle is 510 eV in HSE06, 570 eV in DD-r²SCAN and 570 eV in r²SCAN. DD-r²SCAN is a dielectric-dependent global hybrid on r²SCAN, whose 23.2% of exact exchange is the inverse of r²SCAN's optical permittivity. Each relaxed cell was searched for lower electronic states. A strained one starts from the unstrained structure and magnetic order, so another form may come lower under strain. Dipoles come from the stress less the perfect supercell's, averaged over the defect's own symmetry.", "known_error": "Against measurements, and as a share of their mean size, HSE06 missed the volumes of 12 dopants in Si, Ge, GaAs and diamond by 20% on average, the pressure shifts of 16 levels in Si, Ge, GaAs and InP by 19%, and the traceless dipoles of 6 defects in Si and diamond by 26%, with every clear sign right. Most of those levels' shifts are largely the band's own. No other host was checked, and so no oxide or nitride.", "definitions": "Strain and stress are positive in tension. The conventional cell's a lies along x and its b in the plane of x and y, and tensors are listed as xx, yy, zz, yz, xz and xy. The elastic dipole is minus the formation energy's slope in the strain, with the atoms' chemical potentials fixed. The relaxation volume is that energy's slope in the pressure, where 1 Å³ is 6.24 meV/GPa. It's the crystal's change of volume at a fixed number of sites. An atom's listed neighbours are only its nearest, and may leave out bonds that are over about a tenth longer. Under biaxial strain the crystal is a film on the named plane with a free face, and under uniaxial stress a bar along the named direction with free sides, both by linear elasticity. Slopes are for the printed orientation under each equivalent plane or direction. The series takes at each sign the one that lowers the energy most, as if the defect could turn. The values hold only for the printed form and its copies under the host's symmetry. Any form on an unlike site or along an unlike bond wasn't strained, though it can lie close in energy and have slopes of the other sign.", "notes": ["By the search it can also take the charge +1, at which it wasn't strained."], "host_crystal": {"space_group": "Ia-3", "a_b_c_Å": {"HSE06": [10.139, 10.139, 10.139], "DD-r²SCAN": [10.079, 10.079, 10.079], "r²SCAN": [10.157, 10.157, 10.157]}, "volume_per_atom_Å3": {"HSE06": 13.03, "DD-r²SCAN": 12.8, "r²SCAN": 13.1}, "bulk_modulus_GPa": {"HSE06": 171, "DD-r²SCAN": 186, "r²SCAN": 169}, "elastic_constants_in_HSE06_GPa": {"C11": 260, "C12": 127, "C44": 67}, "band_gap_eV": {"HSE06": 2.64, "DD-r²SCAN": 3.67, "r²SCAN": 1.67}, "gap_under_pressure_meV_per_GPa": {"HSE06": 37.1, "DD-r²SCAN": 35.6, "r²SCAN": 33.7}}, "states": [{"charge": 0, "net_spin_μB": 0, "structure_in_HSE06": {"point_group_within_0.1_Å": "1", "in_words": "One Hf has 6 O at 2.03 to 2.19 Å, and lies on a site of In, which in the perfect crystal has 6 neighbours at a mean 2.19 Å. One Zn has 6 O at 2.11 to 2.35 Å, and lies on a site of In, which in the perfect crystal has 6 neighbours at a mean 2.18 Å.", "nearest_atoms_Å": ["Hf 1.11 -1.27 -0.02", "Zn -1.11 1.27 0.02", "O 0.47 0.16 -1.32", "O 2.66 -0.24 0.89", "O 2.64 -2.38 -0.93", "O -2.46 2.19 1.33", "O -0.04 -0.16 1.39", "O 0.43 -2.82 1.26", "O -2.34 -0.17 -0.96", "O -2.00 2.57 -1.42", "O 0.28 2.61 0.94", "O -0.06 -2.49 -1.41"]}, "Bader_charges_and_volumes_in_HSE06": "Hf +2.75 e and 10.4 Å³; Zn +1.39 e and 9.8 Å³; the perfect host's In +1.97 e and 12.1 Å³; the perfect host's O -1.32 e and 13.6 Å³", "elastic_dipole_eV": {"HSE06": [-5.7, -4.8, -5.7, -0.1, -0.7, 0.0], "DD-r²SCAN": [-6.0, -5.2, -6.0, -0.2, -0.7, 0.1], "r²SCAN": [-6.4, -5.6, -6.5, -0.1, -0.7, 0.0]}, "relaxation_volume_Å3": {"HSE06": -5.1, "DD-r²SCAN": -4.9, "r²SCAN": -5.8}, "slopes_of_the_formation_energy": {"meV_per_%_of_biaxial_strain": {"(0 0 1), (1 0 0)": {"HSE06": 50, "DD-r²SCAN": 51, "r²SCAN": 56}, "(0 1 0)": {"HSE06": 67, "DD-r²SCAN": 68, "r²SCAN": 73}}, "meV_per_%_of_strain_under_uniaxial_stress": {"[1 1 0], [1 -1 0]": {"HSE06": 17, "DD-r²SCAN": 18, "r²SCAN": 19}, "[1 0 -1]": {"HSE06": 14, "DD-r²SCAN": 14, "r²SCAN": 16}, "[1 0 1]": {"HSE06": 31, "DD-r²SCAN": 33, "r²SCAN": 34}, "[0 1 -1]": {"HSE06": 16, "DD-r²SCAN": 15, "r²SCAN": 18}, "[0 1 1]": {"HSE06": 18, "DD-r²SCAN": 20, "r²SCAN": 20}}}}], "agreement_of_the_methods": "Each of the defect's volumes and slopes has 3 methods. Of the 8 that aren't close to zero, they agree on every sign, and their range is a median 11% of the largest size.", "series_in_HSE06": {"hydrostatic_pressure": {"volume_change_%": [-1.5, 0.0, 1.5], "pressure_GPa": [2.66, 0.0, -2.47], "band_gap_eV": [2.734, 2.637, 2.543], "charge_0": {"change_in_formation_energy_meV": [-84, 0, 78], "mean_distance_from_Hf_to_its_6_nearest_O_Å": [2.098, 2.105, 2.112], "mean_distance_from_Zn_to_its_6_nearest_O_Å": [2.169, 2.185, 2.202]}}, "biaxial_strain_on_(0 0 1)_unless_another_is_named": {"strain_%": [-2.0, -1.0, 0.0, 1.0, 2.0], "stress_GPa": [-5.54, -2.7, 0.0, 2.56, 4.99], "volume_change_per_unit_strain": 1.02, "band_gap_eV": [2.72, 2.685, 2.637, 2.558, 2.467], "charge_0": {"plane": ["(0 1 0)", "(0 1 0)", null, "(0 0 1)", "(0 0 1)"], "change_in_formation_energy_meV": [-144, -69, 0, 45, 78], "mean_distance_from_Hf_to_its_6_nearest_O_Å": [2.094, 2.1, 2.105, 2.11, 2.114], "mean_distance_from_Zn_to_its_6_nearest_O_Å": [2.17, 2.177, 2.185, 2.199, 2.218]}}, "uniaxial_stress_along_[1 1 0]_unless_another_is_named": {"strain_%": [-1.0, 0.0, 1.0], "stress_GPa": [-1.81, 0.0, 1.74], "volume_change_per_unit_strain": 0.35, "band_gap_eV": [2.654, 2.637, 2.612], "charge_0": {"direction": ["[1 0 1]", null, "[1 0 -1]"], "change_in_formation_energy_meV": [-33, 0, 12], "mean_distance_from_Hf_to_its_6_nearest_O_Å": [2.103, 2.105, 2.107], "mean_distance_from_Zn_to_its_6_nearest_O_Å": [2.184, 2.185, 2.189]}}}, "run_times": ["HSE06 relaxation and search for lower states of the perfect supercell, in the DFT code (160 atoms): 33 s on one H200.", "HSE06 relaxation and search for lower states, in the DFT code (160 atoms): 38 s on one H100.", "HSE06 relaxations and searches for lower states under strain of the perfect supercell, in the DFT code (160 atoms): 53 s on one H100.", "HSE06 relaxations and searches for lower states under strain of the perfect supercell, in the DFT code, 4 runs (160 atoms): 63 to 116 s each on one H200.", "HSE06 relaxations and searches for lower states under strain, in the DFT code (160 atoms): 227 s on one H100.", "DD-r²SCAN relaxation and search for lower states of the perfect supercell, in the DFT code (160 atoms): 50 s on one H100.", "DD-r²SCAN relaxation and search for lower states, in the DFT code (160 atoms): 47 s on one H100.", "r²SCAN relaxation and search for lower states of the perfect supercell, in the DFT code (160 atoms): 91 s on 16 vCPUs (AMD EPYC).", "r²SCAN relaxation and search for lower states, in the DFT code (160 atoms): 215 s on 16 vCPUs (AMD EPYC 9755)."]}